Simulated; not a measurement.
{"subject": "Segregation of Re to the Σ11 (113)[1-10] symmetric tilt boundary of Cu (fcc)", "series": ["Guests at the Σ11 (113)[1-10] symmetric tilt boundary of Cu (fcc), in which the guest changes", "Re at the grain boundaries of Cu (fcc), in which the boundary changes", "Re at the Σ11 (113)[1-10] symmetric tilt boundary of fcc metals, in which the host changes"], "method": "Plane-wave PAW r²SCAN, at a cutoff of 450 eV, with no spin–orbit coupling, zero-point energy or entropy. The periodic cell has 176 sites and one guest for every 0.85 nm² of the boundary, 9.8 Å from its images. Its size is fixed, and its second boundary, whose atoms are held, is 12.0 Å away. The learned potential PET-MAD proposed forms at the boundary from 19 starts. r²SCAN relaxed 4 of those forms, mostly the likeliest to be lowest. The perfect crystal, in a cell of 108 sites, was searched likewise. The starts had the guest both on sites and in holes, and an atom that it replaces goes to the perfect crystal. A guest beside a vacancy wasn't tried, and a large one may lie lower there. Relaxations ran to 0.015 eV/Å, looser than the program's default, on 4 k-points with a Gaussian smearing of 0.25 eV. Each energy is a single point on 30 k-points, at a smearing of 0.15 eV, with a search for lower electronic states, extrapolated to no smearing. In those the program solves a few k-points and interpolates to the rest, which isn't its default, and the search's trials take a coarser mesh. The other cells' meshes are about as dense. The other methods are such single points on r²SCAN's lowest structures, scaled to their own volume of Cu: PBEsol (360 eV, lengths × 0.9964) and RPBE (360 eV, lengths × 1.0269). Neighbours are an element's atoms up to 1.25 times as far as its nearest. A segregation energy is a form's energy less that of the guest's lowest form in the perfect crystal, so a negative one means that the boundary binds it. Whether the guest would dissolve or precipitate isn't tested.", "known_errors": "In our tests on 14 cases in metals, twice the area moved the lowest segregation energy by 0.04 eV on average (6% of the mean size, and at most 0.20 eV), and the change in the work of separation by 0.05 eV on average (5% of the mean size, and at most 0.39 eV). Harder searches on other potentials found a form over 0.05 eV lower, in the bulk or at the boundary, in none of 40 random cases, and on the faces in 1 of 40.", "lab_check": "This sort missed its lab check, of segregation energies in metals. Differences between guests' enthalpies in one metal were off by 0.43 eV, or 139% of their measured size. The median of three of our higher-energy boundaries stood for a polycrystal. Ours is the lowest site's energy at 0 K, while a measurement is made hot, and averages over many sites.", "clean_boundary": {"method": "r²SCAN", "crystal": "fcc", "sigma": 11, "disorientation_deg": 50.48, "energy_J_m2": 0.348, "excess_volume_A": 0.14, "work_of_separation_J_m2": 3.36, "roomiest_hole_radius_A": 1.92, "roomiest_hole_radius_in_the_bulk_A": 1.79, "repeat_in_coincidence_cells": 1, "found_by": "A search of 2,376 trials on interatomic potentials, ranked by the learned PET-MAD, varied the grains' slide, the boundary's number of atoms and its repeat, at the crystal's composition. r²SCAN relaxed the lowest candidates, and this is the lowest of those that ended soundly, or the simplest that ties with it."}, "in_the_perfect_crystal": [{"form": "in place of Cu", "r²SCAN": {"site_without_the_guest": {"neighbours": "12 Cu at a mean 2.53 Å", "Voronoi_volume_A3": 11.4}, "guest_to_neighbours_A": {"Cu": [2.56, 2.56, 2.56, 2.56, 2.56, 2.56, 2.56, 2.56, 2.56, 2.56, 2.56, 2.56]}, "guest_Voronoi_volume_A3": 11.8, "largest_move_of_the_host_A": 0.03, "guest_Bader_charge_e": 0.0, "guest_Hirshfeld_moment_muB": 0.0}, "PBEsol": {"guest_Hirshfeld_moment_muB": 0.0}, "RPBE": {"guest_Hirshfeld_moment_muB": 0.0}}], "at_the_boundary": [{"form": "in place of Cu, on the plane (the roomiest site)", "such_places_per_nm2": 9.43, "r²SCAN": {"site_without_the_guest": {"neighbours": "12 Cu at a mean 2.57 Å", "Voronoi_volume_A3": 12.1}, "guest_to_neighbours_A": {"Cu": [2.55, 2.55, 2.56, 2.56, 2.58, 2.58, 2.59, 2.59, 2.63, 2.63, 2.64, 2.64]}, "guest_Voronoi_volume_A3": 12.5, "largest_move_of_the_host_A": 0.06, "guest_Bader_charge_e": 0.02, "guest_Hirshfeld_moment_muB": 0.0, "segregation_energy_eV": -0.09}, "PBEsol": {"guest_Hirshfeld_moment_muB": 0.0}, "RPBE": {"guest_Hirshfeld_moment_muB": 0.0}}, {"form": "in place of Cu, 2.2 Å from the plane", "such_places_per_nm2": 18.87, "r²SCAN": {"site_without_the_guest": {"neighbours": "12 Cu at a mean 2.53 Å", "Voronoi_volume_A3": 11.5}, "guest_to_neighbours_A": {"Cu": [2.53, 2.55, 2.55, 2.55, 2.55, 2.57, 2.57, 2.57, 2.58, 2.58, 2.58, 2.58]}, "guest_Voronoi_volume_A3": 11.9, "largest_move_of_the_host_A": 0.06, "guest_Bader_charge_e": 0.0, "guest_Hirshfeld_moment_muB": 0.0, "segregation_energy_eV": -0.07}}, {"form": "in place of Cu, 3.3 Å from the plane (the tightest site)", "such_places_per_nm2": 18.87, "r²SCAN": {"site_without_the_guest": {"neighbours": "12 Cu at a mean 2.52 Å", "Voronoi_volume_A3": 11.4}, "guest_to_neighbours_A": {"Cu": [2.54, 2.54, 2.55, 2.55, 2.55, 2.56, 2.56, 2.56, 2.56, 2.57, 2.57, 2.57]}, "guest_Voronoi_volume_A3": 11.8, "largest_move_of_the_host_A": 0.07, "guest_Bader_charge_e": 0.01, "guest_Hirshfeld_moment_muB": 0.0, "segregation_energy_eV": -0.02}}, {"form": "in place of Cu, 1.2 Å from the plane", "such_places_per_nm2": 18.87, "r²SCAN": {"site_without_the_guest": {"neighbours": "11 Cu at a mean 2.52 Å", "Voronoi_volume_A3": 11.8}, "guest_to_neighbours_A": {"Cu": [2.44, 2.54, 2.55, 2.55, 2.56, 2.56, 2.56, 2.57, 2.57, 2.6, 2.6]}, "guest_Voronoi_volume_A3": 12.3, "largest_move_of_the_host_A": 0.1, "guest_Bader_charge_e": 0.03, "guest_Hirshfeld_moment_muB": 0.0, "segregation_energy_eV": 0.07}}], "lowest_form": {"segregation_energy_eV": {"r²SCAN": -0.09, "PBEsol": -0.11, "RPBE": -0.03}, "agreement": "In r²SCAN and PBEsol the boundary binds the guest. In RPBE the value is within 0.05 eV of zero. They span 0.08 eV, or 73% of the largest."}, "cohesion": {"method": "The cell is parted at the weakest cut that was found for the clean boundary (others may be as weak) by 13 Å of vacuum, with a dipole correction, and relaxed. The change in the work of separation is the guest's energy on the faces less that in its lowest form at the boundary (Rice and Wang's measure), so a positive one strengthens it and a negative one embrittles it. This is ideal brittle parting, with no plasticity, and it matters only as far as the guest gathers there. r²SCAN relaxed 3 of the potential's forms on the faces.", "lab_check": "This sort passed its lab check, of the sign of a guest's effect on cohesion in metals. Most of those measurements are loose, and the size of the change is unchecked.", "with_the_guest_in_its_lowest_form_on_or_just_under_either_face": {"form": "in place of Cu, 2.0 Å beneath the outermost plane of a face", "r²SCAN": {"site_without_the_guest": {"neighbours": "12 Cu at a mean 2.52 Å", "Voronoi_volume_A3": 11.3}, "guest_to_neighbours_A": {"Cu": [2.47, 2.47, 2.55, 2.55, 2.55, 2.55, 2.57, 2.57, 2.58, 2.58, 2.59, 2.6]}, "guest_Voronoi_volume_A3": 11.7, "largest_move_of_the_host_A": 0.11, "guest_Bader_charge_e": 0.03, "guest_Hirshfeld_moment_muB": 0.0, "change_in_work_function_eV": -0.09, "segregation_energy_eV": -0.14}, "PBEsol": {"guest_Hirshfeld_moment_muB": 0.0}, "RPBE": {"guest_Hirshfeld_moment_muB": 0.0}, "change_in_work_of_separation_eV_per_guest": {"r²SCAN": -0.04, "PBEsol": -0.03, "RPBE": -0.1}, "at_this_coverage": {"r²SCAN": {"J_m2": -0.01, "percent_of_the_clean_work": -0.2}}, "agreement": "In RPBE it lowers the work of separation of the boundary. In r²SCAN and PBEsol the value is within 0.05 eV of zero. They span 0.07 eV, or 70% of the largest."}, "with_the_guest_left_where_that_cut_finds_it": {"form": "in place of Cu, in the outermost plane of a face", "r²SCAN": {"site_without_the_guest": {"neighbours": "7 Cu at a mean 2.48 Å"}, "guest_to_neighbours_A": {"Cu": [2.5, 2.55, 2.55, 2.55, 2.55, 2.56, 2.56]}, "largest_move_of_the_host_A": 0.07, "guest_Bader_charge_e": 0.05, "guest_Hirshfeld_moment_muB": 2.67, "change_in_work_function_eV": 0.04, "segregation_energy_eV": 1.07}, "PBEsol": {"guest_Hirshfeld_moment_muB": 1.73}, "RPBE": {"guest_Hirshfeld_moment_muB": 2.51}, "change_in_work_of_separation_eV_per_guest": {"r²SCAN": 1.16, "PBEsol": 1.51, "RPBE": 1.31}, "at_this_coverage": {"r²SCAN": {"J_m2": 0.22, "percent_of_the_clean_work": 6.5}}, "agreement": "The methods agree on the sign. In r²SCAN, PBEsol and RPBE it raises the work of this parting, which isn't the easiest. They span 0.35 eV, or 23% of the largest."}}, "structure": {"about": "The lowest form at the boundary, relaxed in r²SCAN, in Å, from the guest outwards. The boundary is normal to z.", "cell": [[5.057, -8.386, 0.0], [5.057, 8.386, 0.0], [0.0, 0.0, 24.006]], "atoms": "Re 0.00 0.00 0.00; Cu -2.55 0.08 0.00; Cu 2.55 0.08 0.00; Cu -0.01 -2.26 -1.21; Cu 0.00 -2.26 1.21; Cu 1.26 -0.31 -2.23; Cu 1.27 -0.31 2.23; Cu -1.27 -0.31 2.23; Cu -1.28 -0.31 -2.23; Cu 1.27 1.97 1.20; Cu 1.26 1.97 -1.20; Cu -1.28 1.97 -1.20; Cu -1.27 1.98 1.20; Cu 2.52 -2.22 -1.20; Cu 2.53 -2.22 1.19; Cu -2.53 -2.21 1.20; Cu -2.54 -2.21 -1.19; Cu -0.01 1.60 -3.33; Cu -0.01 1.60 3.33; Cu 1.26 -4.15 0.00; Cu -1.27 -4.15 0.00; Cu 3.79 -0.30 -2.21; Cu 3.79 -0.30 2.21; Cu -3.80 -0.30 2.21; Cu -3.80 -0.30 -2.21; Cu 1.26 -2.60 3.34; Cu 1.25 -2.60 -3.34; Cu -1.27 -2.60 3.34; Cu -1.27 -2.60 -3.34; Cu 1.27 4.25 0.00; Cu -1.27 4.26 0.00; Cu -0.01 -0.68 4.39; Cu -0.01 -0.68 -4.39; Cu 3.79 1.98 -1.20; Cu 3.80 1.98 1.20; Cu -3.80 1.98 1.20; Cu -3.81 1.98 -1.20; Cu -0.01 3.89 -2.20; Cu 0.00 3.89 2.20; Cu 2.52 1.60 -3.33; Cu 2.53 1.60 3.33; Cu -2.54 1.60 3.33; Cu -2.54 1.60 -3.33; Cu -0.01 -4.51 -2.22; Cu -0.01 -4.51 2.22; Cu 2.52 -0.68 4.39; Cu 2.52 -0.69 -4.39; Cu -2.54 -0.68 4.39; Cu -2.55 -0.68 -4.39; Cu 2.53 3.90 2.21; Cu 2.52 3.90 -2.21; Cu -2.54 3.90 2.21; Cu -2.54 3.90 -2.21; Cu 1.25 3.51 -4.37; Cu 1.25 1.22 -5.48; Cu 1.25 3.51 4.37; Cu 1.25 1.22 5.48; Cu -1.27 3.51 4.37; Cu -1.28 3.51 -4.37; Cu -1.28 1.22 5.48; Cu -1.28 1.22 -5.48; Cu -0.01 -2.98 5.48; Cu -0.02 -2.98 -5.48; Cu 0.00 6.16 1.19; Cu -0.01 6.16 -1.19; Cu 1.26 -4.88 4.38; Cu 1.25 -4.88 -4.38; Cu -1.28 -4.88 4.38; Cu -1.28 -4.88 -4.38; Cu 2.52 -2.98 -5.48; Cu 2.52 -2.98 5.48; Cu -2.54 -2.98 5.48; Cu -2.55 -2.98 -5.48; Cu 1.25 -1.07 6.54; Cu 1.25 -1.07 -6.54; Cu -1.28 -1.07 6.54; Cu -1.28 -1.07 -6.54; Cu 3.78 1.22 -5.48; Cu 3.78 1.22 5.48; Cu -3.81 1.22 5.48; Cu -3.81 1.22 -5.48; Cu 1.25 5.79 -3.33; Cu 1.26 5.79 3.33; Cu -1.27 5.79 3.33; Cu -1.28 5.79 -3.33; Cu -0.02 3.12 -6.53; Cu -0.02 3.12 6.53; Cu -0.01 -6.79 -3.34; Cu -0.01 -6.79 3.34; Cu 3.78 -1.07 6.54; Cu 3.78 -1.07 -6.54; Cu -3.81 -1.07 6.54; Cu -3.82 -1.07 -6.54; Cu 2.51 3.12 -6.53; Cu 2.51 3.12 6.53; Cu -2.54 3.13 6.53; Cu -0.02 0.83 -7.63; Cu -0.02 0.83 7.63; Cu -2.55 3.12 -6.53; Cu -0.02 5.41 -5.48; Cu -0.01 5.41 5.48; Cu 2.51 0.83 -7.63; Cu 2.51 0.83 7.63; Cu -2.55 0.83 7.63; Cu -2.55 0.83 -7.63; Cu 0.00 -8.33 0.00; Cu -0.02 -5.26 6.54; Cu -0.02 -5.26 -6.54; Cu 1.24 -3.36 7.64; Cu 1.24 -3.36 -7.64; Cu -1.28 -3.36 7.64; Cu -1.29 -3.36 -7.64; Cu -0.02 -1.45 8.68; Cu -0.03 -1.45 -8.68; Cu -0.01 7.70 4.38; Cu -0.01 7.70 -4.38; Cu 2.50 -1.45 8.68; Cu 2.50 -1.45 -8.68; Cu -2.55 -1.45 8.68; Cu -2.55 -1.45 -8.68; Cu 1.24 2.74 8.68; Cu 1.24 2.74 -8.68; Cu -1.29 2.74 -8.68; Cu -1.29 2.74 8.68; Cu 1.24 5.02 -7.63; Cu 1.24 5.02 7.63; Cu -1.28 5.02 7.63; Cu -1.29 5.02 -7.63; Cu 1.24 0.45 9.80; Cu 1.24 0.45 -9.80; Cu -1.29 0.45 9.80; Cu -1.29 0.45 -9.80; Cu 1.24 -5.64 8.68; Cu 1.24 -5.64 -8.68; Cu -1.29 -5.64 8.68; Cu -1.29 -5.64 -8.68; Cu -0.03 -3.74 9.80; Cu -0.03 -3.74 -9.80; Cu 3.76 0.45 9.80; Cu 3.77 0.45 -9.80; Cu -3.82 0.45 9.80; Cu -3.82 0.45 -9.80; Cu -0.02 -7.55 7.63; Cu -0.02 -7.55 -7.63; Cu 2.50 -3.74 9.80; Cu 2.50 -3.74 -9.80; Cu -2.56 -3.74 9.80; Cu -2.56 -3.74 -9.80; Cu -0.03 4.64 9.80; Cu -0.03 4.64 -9.80; Cu 1.23 -1.82 10.81; Cu 1.23 -1.82 -10.81; Cu -1.29 -1.82 10.81; Cu -1.29 -1.82 -10.81; Cu -0.03 2.37 10.81; Cu -0.03 2.37 -10.81; Cu -0.02 6.93 -8.68; Cu -0.02 6.93 8.68; Cu 2.50 2.37 10.81; Cu 2.50 2.37 -10.81; Cu -2.56 2.37 10.81; Cu -2.56 2.37 -10.81; Cu 3.76 -1.82 10.81; Cu 3.76 -1.82 -10.81; Cu -3.82 -1.82 10.81; Cu -3.82 -1.82 -10.81; Cu -0.03 0.09 12.00; Cu 2.50 0.09 12.00; Cu -2.56 0.09 12.00; Cu -0.03 -6.02 10.81; Cu -0.03 -6.02 -10.81; Cu 1.23 -4.10 12.00; Cu -1.29 -4.10 12.00; Cu 1.23 4.29 12.00; Cu -1.29 4.29 12.00; Cu -0.03 -8.29 12.00"}, "run_times": ["relaxations with the learned potential PET-MAD, which propose the guest's sites, 3 runs (108 to 176 atoms): 167 to 249 s each on 16 vCPUs (AMD EPYC).", "r²SCAN relaxation, 5 runs (108 to 176 atoms): 95 to 295 s each on 8 vCPUs (AMD EPYC).", "r²SCAN single point, with a search for lower electronic states, in the DFT code, 3 runs (108 to 176 atoms): 354 to 816 s each on 16 vCPUs (AMD EPYC, Intel Xeon).", "PBEsol stresses of the perfect crystal, for its lattice, in the DFT code (1 atoms): 4 s on 16 vCPUs (AMD EPYC).", "PBEsol single point, with a search for lower electronic states, in the DFT code, 2 runs (108 atoms): 319 to 812 s each on 8 vCPUs (AMD EPYC, Intel Xeon).", "RPBE stresses of the perfect crystal, for its lattice, in the DFT code (1 atoms): 5 s on 16 vCPUs (AMD EPYC).", "RPBE single point, with a search for lower electronic states, in the DFT code, 2 runs (108 atoms): 466 to 928 s each on 8 vCPUs (AMD EPYC, Intel Xeon).", "r²SCAN relaxation, 6 runs (176 atoms): 169 to 783 s each on 16 vCPUs (AMD EPYC, AMD EPYC 9755, Intel Xeon).", "r²SCAN single point, with a search for lower electronic states, in the DFT code, 4 runs (176 atoms): 492 to 782 s each on 32 vCPUs (AMD EPYC, AMD EPYC 9755).", "PBEsol single point, with a search for lower electronic states, in the DFT code, 3 runs (176 atoms): 35 to 38 s each on one H100.", "PBEsol single point, with a search for lower electronic states, in the DFT code (176 atoms): 531 s on 16 vCPUs (AMD EPYC).", "RPBE single point, with a search for lower electronic states, in the DFT code, 3 runs (176 atoms): 35 to 39 s each on one H100.", "RPBE single point, with a search for lower electronic states, in the DFT code (176 atoms): 399 s on 16 vCPUs (AMD EPYC).", "r²SCAN relaxation, 4 runs (176 atoms): 18 to 23 s each on one H100.", "r²SCAN single point, with a search for lower electronic states, in the DFT code, 3 runs (176 atoms): 53 to 83 s each on one H100.", "PBEsol single point, with a search for lower electronic states, in the DFT code (176 atoms): 33 s on one H200.", "RPBE single point, with a search for lower electronic states, in the DFT code (176 atoms): 33 s on one H200."]}